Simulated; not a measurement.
{"material": "R-3m SnSb₂Te₄(0001) on P3₁21 Te(10-10)", "family": "junctions of semiconductors and insulators", "design": {"substrate": "Te", "film": "SnSb2Te4", "fit": 1}, "method": "One abrupt interface between two stoichiometric slabs in vacuum, at 0 K, with the film strained to the substrate. Indices are on the axes of each space group's standard setting. Each crystal was relaxed beforehand in r²SCAN+rVV10 in VASP. The learned potential PET-MAD ranked its faces and endings, and with D3 chose the arrangement, and but for magnetic metals and some other magnets set the film's thinning and inner displacements and each slab's far face, which DFT holds as they are. r²SCAN+rVV10 in our DFT code (PAW, 480 eV, dipole correction) relaxed up to 6 Å on each side of the interface, and the same atoms of each slab alone, for up to three pairs of endings. The values are those of the pair with the highest work of separation less the cost of its two cuts, which is the potential's less what the bare slabs gain in DFT. Band edges are those of the unstrained bulk crystals in HSE06, plus any spin–orbit shift from r²SCAN in VASP, lined up by the atoms' potentials in each slab's middle, and followed to the interface along any field there.", "check_against_measurements": {"summary": "The valence offsets were compared with published measurements on 103 pairs, whatever face was measured, and the conduction offsets on 40, many of them derived from measured gaps. They were 0.91 and 0.93 eV off (root mean square). Half of the valence offsets were within 0.38 eV, but 19 missed by over 1 eV, and the worst by 3.9 eV. Sorted afterwards, those with a face that is said to be made neutral by a partly filled plane, or with a warning of a field, did no better than predicting no change, and those with a gap of over 6 eV were about 1.2 eV off. The work and the dipole are unchecked. About a fifth of the library was added after this comparison: most of its magnets, ordered alloys and semimetals, every crystal of over 24 atoms, and those with Pr, Nd or a noble gas.", "properties": {"valence offset": {"bar": "missed, with a mean error in a change of 0.92 eV, against a bar of 0.35 and 1.76 for predicting no change", "least_change_taken_as_resolved": "0.95 eV"}, "conduction offset": {"bar": "missed, with a mean error in a change of 0.70 eV, against a bar of 0.35 and 1.42 for predicting no change", "least_change_taken_as_resolved": "0.95 eV"}}}, "known_limit": "Our DFT code often warns that a k-mesh, which is shifted off Γ, lacks the crystal's symmetry. For 107 bulk crystals with that warning, the HSE06 gaps were within 0.1 eV of VASP's. Its effect on the slabs is untested.", "warnings": ["Spin–orbit coupling may close or invert SnSb₂Te₄'s gap, which these edges don't allow for, so they may be out by a few tenths of an eV.", "Nothing tests how far the two crystals would react in time, or whether this interface could be grown. Other faces, endings or oxygen contents can give very different values."], "substrate": {"formula": "Te", "space_group": "P3_121", "lattice_lengths_A": [4.467, 4.467, 5.95], "face": "(10-10)", "cells_in_the_ending": 1, "outer_planes_before_relaxing": "Te, Te at 1.0 Å, Te at 2.1 Å", "hse06_gap_eV": 0.41, "r2scan_rvv10_gap_without_spin_orbit_coupling_eV": 0.34, "spin_orbit_coupling_included": true, "bare_ionisation_energy_eV": 4.7, "bare_electron_affinity_eV": 4.29}, "film": {"formula": "SnSb2Te4", "space_group": "R-3m", "lattice_lengths_A": [4.333, 4.333, 42.31], "face": "(0001)", "cells_in_the_ending": 1, "outer_planes_before_relaxing": "Te, Sb at 1.7 Å", "on_the_relaxed_bare_face": "each element's outermost atom lies at a depth of 0.0 Å for Te, 1.7 Å for Sb and 5.6 Å for Sn", "note": "The lattice lengths are the unstrained crystal's, and the bare levels the strained film's.", "hse06_gap_eV": 0.22, "r2scan_rvv10_gap_without_spin_orbit_coupling_eV": 0.43, "spin_orbit_coupling_included": true, "bare_ionisation_energy_eV": 4.72, "bare_electron_affinity_eV": 4.5}, "fit": "10 cells of SnSb₂Te₄(0001) on 6 of Te(10-10), with [10-10] along [1-21-3], in 159.5 Å² and 248 atoms; the film is strained by +1.9% and −3.7% in the plane and +1.3% along its normal", "values": {"valence_offset_eV": -0.05, "conduction_offset_eV": -0.24, "work_of_separation_J_per_m2": 0.24, "shortest_distance_across_A": 3.5, "interface_dipole_eV": -0.03, "alignment": "between types I and II, as the two valence edges are nearly level"}, "standard_errors": {}, "definitions": {"valence_offset_eV": "The film's valence edge less the substrate's.", "conduction_offset_eV": "The film's conduction edge less the substrate's.", "work_of_separation_J_per_m2": "The energy to part the interface into two relaxed slabs, with the film still strained.", "shortest_distance_across_A": "The shortest distance between an atom of the substrate and one of the film.", "interface_dipole_eV": "How far joining raises the film's levels against the substrate's, from where a common vacuum level puts them."}, "search": ["the learned potential PET-MAD, with D3's dispersion, relaxed 32 placings, and has a work of separation of 0.24 J/m² for this one", "Te ends, before relaxing and in one cell of its face, in Te, Te at 1.0 Å, Te at 2.1 Å", "SnSb₂Te₄ ends, before relaxing and in one cell of its face, in Te, Sb at 1.7 Å"], "other_endings": [], "bonding": "shortest distance across 3.50 Å (Te–Te, the film's atom first); contacts within 1.17 times their covalent radii and 0.7 Å of both atoms' shortest: none", "structure": {"cell_A": [[4.467, 5.95, 0.0], [-17.866, 11.901, 0.0], [0.0, 0.0, 64.0]], "symbols": "Te Te Te Te Te Te Te Te Te Te Te Te Te Te Te Te Te Te Te Te Te Te Te Te Te Te Te Te Te Te Te Te Te Te Te Te Te Te Te Te Te Te Te Te Te Te Te Te Te Te Te Te Te Te Te Te Te Te Te Te Te Te Te Te Te Te Te Te Te Te Te Te Te Te Te Te Te Te Te Te Te Te Te Te Te Te Te Te Te Te Te Te Te Te Te Te Te Te Te Te Te Te Te Te Te Te Te Te Te Sb Te Sn Te Sb Te Te Sb Te Sn Te Sb Te Te Sb Te Sn Te Sb Te Te Sb Te Sn Te Sb Te Te Sb Te Sn Te Sb Te Te Sb Te Sn Te Sb Te Te Sb Te Sn Te Sb Te Te Sb Te Sn Te Sb Te Te Sb Te Sn Te Sb Te Te Sb Te Sn Te Sb Te Te Sb Te Sn Te Sb Te Te Sb Te Sn Te Sb Te Te Sb Te Sn Te Sb Te Te Sb Te Sn Te Sb Te Te Sb Te Sn Te Sb Te Te Sb Te Sn Te Sb Te Te Sb Te Sn Te Sb Te Te Sb Te Sn Te Sb Te Te Sb Te Sn Te Sb Te Te Sb Te Sn Te Sb Te", "substrate_atoms": 108, "positions_from_the_learned_potential_A": [[-10.65, 11.79, 6.96], [-12.33, 13.8, 7.87], [-10.58, 15.78, 8.98], [-12.83, 11.89, 10.88], [-10.12, 13.88, 11.89], [-12.81, 15.87, 12.92], [-10.57, 11.9, 14.73], [-12.35, 13.88, 15.76], [-10.57, 15.87, 16.78], [-12.81, 11.9, 18.6], [-10.12, 13.88, 19.63], [-12.81, 15.87, 20.65], [-10.57, 11.9, 22.47], [-12.35, 13.88, 23.49], [-10.59, 15.88, 24.52], [-12.81, 11.97, 26.43], [-10.17, 13.98, 27.54], [-12.95, 15.97, 28.47], [-6.18, 5.84, 6.96], [-7.86, 7.85, 7.87], [-6.12, 9.83, 8.98], [-8.36, 5.94, 10.88], [-5.65, 7.93, 11.89], [-8.34, 9.92, 12.92], [-6.11, 5.95, 14.73], [-7.88, 7.93, 15.76], [-6.11, 9.92, 16.78], [-8.34, 5.95, 18.6], [-5.65, 7.93, 19.63], [-8.34, 9.92, 20.65], [-6.11, 5.95, 22.47], [-7.88, 7.93, 23.49], [-6.14, 9.93, 24.52], [-8.48, 6.01, 26.41], [-5.76, 7.96, 27.45], [-8.57, 10.04, 28.38], [-6.18, 11.79, 6.96], [-7.86, 13.8, 7.87], [-10.58, 9.83, 8.98], [-8.36, 11.89, 10.88], [-10.12, 7.93, 11.89], [-12.81, 9.92, 12.92], [-6.11, 11.9, 14.73], [-7.88, 13.88, 15.76], [-10.57, 9.92, 16.78], [-8.34, 11.9, 18.6], [-10.12, 7.93, 19.63], [-12.81, 9.92, 20.65], [-6.11, 11.9, 22.47], [-7.88, 13.88, 23.49], [-10.58, 9.92, 24.51], [-8.46, 12.01, 26.36], [-10.25, 7.99, 27.47], [-12.88, 10.01, 28.48], [-1.72, 5.84, 6.96], [-3.4, 7.85, 7.87], [-1.65, 9.83, 8.98], [-3.89, 5.94, 10.88], [-1.18, 7.93, 11.89], [-3.87, 9.92, 12.92], [-1.64, 5.95, 14.73], [-3.42, 7.93, 15.76], [-1.64, 9.92, 16.78], [-3.87, 5.95, 18.6], [-1.18, 7.93, 19.63], [-3.87, 9.92, 20.65], [-1.64, 5.95, 22.47], [-3.42, 7.93, 23.49], [-1.66, 9.93, 24.51], [-3.93, 6.07, 26.37], [-1.14, 8.04, 27.54], [-4.11, 9.98, 28.43], [-15.12, 11.79, 6.96], [1.07, 1.9, 7.87], [2.82, 3.88, 8.98], [-17.29, 11.89, 10.88], [-14.58, 13.88, 11.89], [0.59, 3.97, 12.92], [-15.04, 11.9, 14.73], [1.05, 1.98, 15.76], [2.83, 3.97, 16.78], [-17.27, 11.9, 18.6], [-14.58, 13.88, 19.63], [0.59, 3.97, 20.65], [-15.04, 11.9, 22.47], [1.05, 1.98, 23.49], [2.81, 3.98, 24.51], [-17.29, 11.98, 26.43], [-14.61, 13.93, 27.46], [0.71, 4.05, 28.33], [2.75, 5.84, 6.96], [1.07, 7.85, 7.87], [-1.65, 3.88, 8.98], [0.57, 5.94, 10.88], [-1.18, 1.98, 11.89], [-3.87, 3.97, 12.92], [2.83, 5.95, 14.73], [1.05, 7.93, 15.76], [-1.64, 3.97, 16.78], [0.59, 5.95, 18.6], [-1.18, 1.98, 19.63], [-3.87, 3.97, 20.65], [2.83, 5.95, 22.47], [1.05, 7.93, 23.49], [-1.65, 3.98, 24.52], [0.61, 6.1, 26.37], [-1.12, 2.1, 27.51], [-3.98, 4.18, 28.45], [-13.48, 12.01, 57.04], [-14.55, 14.22, 55.36], [-16.1, 12.28, 53.36], [-13.62, 12.12, 51.47], [-14.68, 14.31, 49.57], [-16.19, 12.33, 47.57], [-13.68, 12.16, 45.9], [-14.61, 14.26, 42.76], [-16.12, 12.3, 41.09], [-13.61, 12.11, 39.09], [-14.67, 14.3, 37.19], [-16.22, 12.37, 35.28], [-13.72, 12.2, 33.26], [-15.28, 10.26, 31.59], [-9.91, 9.63, 57.04], [-10.98, 11.84, 55.36], [-12.52, 9.9, 53.36], [-10.05, 9.74, 51.47], [-11.11, 11.93, 49.57], [-12.61, 9.95, 47.57], [-10.1, 9.78, 45.9], [-11.04, 11.88, 42.76], [-12.55, 9.92, 41.09], [-10.04, 9.73, 39.09], [-11.09, 11.92, 37.19], [-12.64, 9.98, 35.27], [-10.19, 9.82, 33.27], [-11.69, 7.84, 31.57], [-9.46, 13.79, 57.04], [-15.0, 10.06, 55.36], [-12.08, 14.06, 53.36], [-9.6, 13.9, 51.47], [-15.13, 10.15, 49.57], [-12.17, 14.12, 47.57], [-9.66, 13.94, 45.9], [-15.06, 10.1, 42.76], [-12.1, 14.09, 41.09], [-9.59, 13.89, 39.09], [-15.11, 10.14, 37.19], [-12.2, 14.14, 35.29], [-9.71, 13.98, 33.25], [-11.23, 12.02, 31.55], [-6.33, 7.25, 57.04], [-7.41, 9.46, 55.36], [-8.95, 7.52, 53.36], [-6.48, 7.36, 51.47], [-7.53, 9.55, 49.57], [-9.04, 7.57, 47.57], [-6.53, 7.4, 45.9], [-7.47, 9.5, 42.76], [-8.98, 7.54, 41.09], [-6.46, 7.35, 39.09], [-7.52, 9.54, 37.19], [-9.07, 7.62, 35.3], [-6.55, 7.43, 33.34], [-8.05, 5.55, 31.64], [-5.89, 11.41, 57.04], [-11.43, 7.68, 55.36], [-8.5, 11.68, 53.36], [-6.03, 11.52, 51.47], [-11.55, 7.77, 49.57], [-8.59, 11.74, 47.57], [-6.08, 11.56, 45.9], [-11.49, 7.72, 42.76], [-8.53, 11.71, 41.09], [-6.02, 11.51, 39.09], [-11.54, 7.76, 37.19], [-8.63, 11.77, 35.26], [-6.13, 11.62, 33.31], [-7.6, 9.61, 31.68], [-2.76, 4.87, 57.04], [-3.83, 7.08, 55.36], [-5.38, 5.14, 53.36], [-2.9, 4.98, 51.47], [-3.96, 7.17, 49.57], [-5.47, 5.19, 47.57], [-2.96, 5.02, 45.9], [-3.89, 7.12, 42.76], [-5.4, 5.16, 41.09], [-2.89, 4.97, 39.09], [-3.95, 7.16, 37.19], [-5.51, 5.21, 35.35], [-3.02, 5.06, 33.33], [-4.54, 3.06, 31.68], [-2.31, 9.03, 57.04], [-7.85, 5.3, 55.36], [-4.93, 9.3, 53.36], [-2.46, 9.14, 51.47], [-7.98, 5.39, 49.57], [-5.02, 9.36, 47.57], [-2.51, 9.18, 45.9], [-7.91, 5.34, 42.76], [-4.96, 9.33, 41.09], [-2.44, 9.13, 39.09], [-7.97, 5.38, 37.19], [-5.04, 9.41, 35.33], [-2.59, 9.22, 33.31], [-4.08, 7.27, 31.6], [0.81, 2.49, 57.04], [-0.26, 4.7, 55.36], [-1.8, 2.76, 53.36], [0.67, 2.6, 51.47], [-0.39, 4.79, 49.57], [-1.89, 2.81, 47.57], [0.62, 2.64, 45.9], [-0.32, 4.74, 42.76], [-1.83, 2.78, 41.09], [0.68, 2.59, 39.09], [-0.37, 4.78, 37.19], [-1.94, 2.84, 35.3], [0.54, 2.66, 33.28], [-0.98, 0.72, 31.59], [1.26, 6.65, 57.04], [-4.28, 2.92, 55.36], [-1.36, 6.92, 53.36], [1.12, 6.76, 51.47], [-4.41, 3.01, 49.57], [-1.45, 6.98, 47.57], [1.06, 6.8, 45.9], [-4.34, 2.96, 42.76], [-1.38, 6.95, 41.09], [1.13, 6.75, 39.09], [-4.39, 3.0, 37.19], [-1.49, 7.01, 35.31], [1.01, 6.81, 33.33], [-0.59, 4.91, 31.65], [-13.03, 16.17, 57.04], [-0.71, 0.54, 55.36], [2.22, 4.54, 53.36], [-13.18, 16.28, 51.47], [-0.83, 0.63, 49.57], [2.13, 4.6, 47.57], [-13.23, 16.33, 45.9], [-0.77, 0.58, 42.76], [2.19, 4.57, 41.09], [-13.16, 16.27, 39.09], [-0.82, 0.62, 37.19], [2.09, 4.61, 35.32], [-13.3, 16.36, 33.26], [-14.83, 14.41, 31.58]], "relaxed_positions_A": [[-10.65, 11.79, 6.96], [-12.33, 13.8, 7.87], [-10.58, 15.78, 8.98], [-12.83, 11.89, 10.88], [-10.12, 13.88, 11.89], [-12.81, 15.87, 12.92], [-10.57, 11.9, 14.73], [-12.35, 13.88, 15.76], [-10.57, 15.87, 16.78], [-12.81, 11.9, 18.6], [-10.12, 13.88, 19.63], [-12.81, 15.87, 20.65], [-10.57, 11.9, 22.47], [-12.35, 13.88, 23.49], [-10.58, 15.89, 24.51], [-12.79, 11.94, 26.39], [-10.2, 13.94, 27.42], [-12.98, 15.94, 28.37], [-6.18, 5.84, 6.96], [-7.86, 7.85, 7.87], [-6.12, 9.83, 8.98], [-8.36, 5.94, 10.88], [-5.65, 7.93, 11.89], [-8.34, 9.92, 12.92], [-6.11, 5.95, 14.73], [-7.88, 7.93, 15.76], [-6.11, 9.92, 16.78], [-8.34, 5.95, 18.6], [-5.65, 7.93, 19.63], [-8.34, 9.92, 20.65], [-6.11, 5.95, 22.47], [-7.88, 7.93, 23.49], [-6.12, 9.94, 24.51], [-8.42, 5.97, 26.37], [-5.79, 7.92, 27.33], [-8.54, 9.99, 28.28], [-6.18, 11.79, 6.96], [-7.86, 13.8, 7.87], [-10.58, 9.83, 8.98], [-8.36, 11.89, 10.88], [-10.12, 7.93, 11.89], [-12.81, 9.92, 12.92], [-6.11, 11.9, 14.73], [-7.88, 13.88, 15.76], [-10.57, 9.92, 16.78], [-8.34, 11.9, 18.6], [-10.12, 7.93, 19.63], [-12.81, 9.92, 20.65], [-6.11, 11.9, 22.47], [-7.88, 13.88, 23.49], [-10.57, 9.93, 24.5], [-8.42, 11.97, 26.32], [-10.27, 7.94, 27.36], [-12.89, 9.98, 28.38], [-1.72, 5.84, 6.96], [-3.4, 7.85, 7.87], [-1.65, 9.83, 8.98], [-3.89, 5.94, 10.88], [-1.18, 7.93, 11.89], [-3.87, 9.92, 12.92], [-1.64, 5.95, 14.73], [-3.42, 7.93, 15.76], [-1.64, 9.92, 16.78], [-3.87, 5.95, 18.6], [-1.18, 7.93, 19.63], [-3.87, 9.92, 20.65], [-1.64, 5.95, 22.47], [-3.42, 7.93, 23.49], [-1.64, 9.94, 24.5], [-3.9, 6.03, 26.3], [-1.22, 7.99, 27.42], [-4.12, 9.94, 28.35], [-15.12, 11.79, 6.96], [1.07, 1.9, 7.87], [2.82, 3.88, 8.98], [-17.29, 11.89, 10.88], [-14.58, 13.88, 11.89], [0.59, 3.97, 12.92], [-15.04, 11.9, 14.73], [1.05, 1.98, 15.76], [2.83, 3.97, 16.78], [-17.27, 11.9, 18.6], [-14.58, 13.88, 19.63], [0.59, 3.97, 20.65], [-15.04, 11.9, 22.47], [1.05, 1.98, 23.49], [2.83, 3.99, 24.5], [-17.29, 11.94, 26.37], [-14.66, 13.9, 27.35], [0.61, 4.01, 28.25], [2.75, 5.84, 6.96], [1.07, 7.85, 7.87], [-1.65, 3.88, 8.98], [0.57, 5.94, 10.88], [-1.18, 1.98, 11.89], [-3.87, 3.97, 12.92], [2.83, 5.95, 14.73], [1.05, 7.93, 15.76], [-1.64, 3.97, 16.78], [0.59, 5.95, 18.6], [-1.18, 1.98, 19.63], [-3.87, 3.97, 20.65], [2.83, 5.95, 22.47], [1.05, 7.93, 23.49], [-1.64, 3.99, 24.5], [0.6, 6.05, 26.32], [-1.22, 2.04, 27.38], [-4.01, 4.12, 28.35], [-13.48, 12.01, 57.02], [-14.55, 14.23, 55.34], [-16.09, 12.28, 53.34], [-13.62, 12.12, 51.45], [-14.68, 14.32, 49.54], [-16.18, 12.34, 47.55], [-13.68, 12.17, 45.87], [-14.61, 14.27, 42.73], [-16.12, 12.31, 41.06], [-13.61, 12.12, 39.06], [-14.66, 14.31, 37.16], [-16.21, 12.36, 35.24], [-13.74, 12.21, 33.23], [-15.29, 10.24, 31.56], [-9.9, 9.63, 57.02], [-10.98, 11.85, 55.34], [-12.52, 9.9, 53.34], [-10.05, 9.74, 51.45], [-11.1, 11.94, 49.54], [-12.61, 9.96, 47.55], [-10.1, 9.79, 45.87], [-11.04, 11.89, 42.73], [-12.55, 9.93, 41.06], [-10.04, 9.73, 39.06], [-11.09, 11.93, 37.16], [-12.64, 9.98, 35.23], [-10.18, 9.82, 33.22], [-11.69, 7.84, 31.54], [-9.46, 13.8, 57.02], [-15.0, 10.06, 55.34], [-12.07, 14.07, 53.34], [-9.6, 13.91, 51.45], [-15.12, 10.15, 49.54], [-12.17, 14.13, 47.55], [-9.66, 13.95, 45.87], [-15.06, 10.1, 42.73], [-12.1, 14.09, 41.06], [-9.59, 13.9, 39.06], [-15.11, 10.14, 37.16], [-12.19, 14.15, 35.24], [-9.73, 13.98, 33.22], [-11.25, 12.02, 31.52], [-6.33, 7.25, 57.02], [-7.4, 9.47, 55.34], [-8.95, 7.52, 53.34], [-6.47, 7.36, 51.45], [-7.53, 9.56, 49.54], [-9.04, 7.58, 47.55], [-6.53, 7.41, 45.87], [-7.46, 9.51, 42.73], [-8.97, 7.55, 41.06], [-6.46, 7.35, 39.06], [-7.52, 9.55, 37.16], [-9.07, 7.62, 35.25], [-6.56, 7.43, 33.3], [-8.07, 5.53, 31.61], [-5.88, 11.42, 57.02], [-11.42, 7.68, 55.34], [-8.5, 11.69, 53.34], [-6.03, 11.53, 51.45], [-11.55, 7.77, 49.54], [-8.59, 11.75, 47.55], [-6.08, 11.57, 45.87], [-11.48, 7.72, 42.73], [-8.53, 11.71, 41.06], [-6.02, 11.52, 39.06], [-11.54, 7.76, 37.16], [-8.62, 11.77, 35.23], [-6.14, 11.62, 33.28], [-7.61, 9.61, 31.64], [-2.76, 4.87, 57.02], [-3.83, 7.09, 55.34], [-5.37, 5.14, 53.34], [-2.9, 4.98, 51.45], [-3.96, 7.18, 49.54], [-5.47, 5.2, 47.55], [-2.96, 5.02, 45.87], [-3.89, 7.13, 42.73], [-5.4, 5.17, 41.06], [-2.89, 4.97, 39.06], [-3.94, 7.17, 37.16], [-5.5, 5.21, 35.3], [-3.02, 5.07, 33.29], [-4.54, 3.05, 31.64], [-2.31, 9.04, 57.02], [-7.85, 5.3, 55.34], [-4.93, 9.31, 53.34], [-2.45, 9.15, 51.45], [-7.98, 5.39, 49.54], [-5.02, 9.37, 47.55], [-2.51, 9.19, 45.87], [-7.91, 5.34, 42.73], [-4.95, 9.33, 41.06], [-2.44, 9.14, 39.06], [-7.96, 5.38, 37.16], [-5.04, 9.41, 35.28], [-2.59, 9.22, 33.26], [-4.09, 7.26, 31.56], [0.82, 2.49, 57.02], [-0.26, 4.71, 55.34], [-1.8, 2.76, 53.34], [0.67, 2.6, 51.45], [-0.38, 4.8, 49.54], [-1.89, 2.82, 47.55], [0.62, 2.64, 45.87], [-0.32, 4.75, 42.73], [-1.83, 2.79, 41.06], [0.68, 2.59, 39.06], [-0.37, 4.79, 37.16], [-1.92, 2.84, 35.25], [0.53, 2.67, 33.25], [-0.98, 0.71, 31.56], [1.26, 6.66, 57.02], [-4.28, 2.92, 55.34], [-1.35, 6.93, 53.34], [1.12, 6.77, 51.45], [-4.4, 3.01, 49.54], [-1.45, 6.98, 47.55], [1.06, 6.81, 45.87], [-4.34, 2.96, 42.73], [-1.38, 6.95, 41.06], [1.13, 6.76, 39.06], [-4.39, 3.0, 37.16], [-1.48, 7.01, 35.26], [1.0, 6.82, 33.3], [-0.58, 4.9, 31.63], [-13.03, 16.18, 57.02], [-0.7, 0.54, 55.34], [2.22, 4.55, 53.34], [-13.17, 16.29, 51.45], [-0.83, 0.63, 49.54], [2.13, 4.6, 47.55], [-13.23, 16.33, 45.87], [-0.76, 0.58, 42.73], [2.19, 4.57, 41.06], [-13.16, 16.28, 39.06], [-0.82, 0.62, 37.16], [2.1, 4.61, 35.28], [-13.3, 16.37, 33.23], [-14.83, 14.41, 31.56]], "largest_force_eV_per_A": 0.026}, "run_times": ["structure search with the learned potential PET-MAD and D3 (248 atoms): 268 s on 16 vCPUs (AMD EPYC).", "r²SCAN+rVV10 potentials and edges of a bulk crystal in our DFT code, 2 runs (3 to 7 atoms): 4 to 6 s each on 16 vCPUs (AMD EPYC).", "HSE06 band edges of a bulk crystal in our DFT code, 2 runs (3 to 7 atoms): 7 to 11 s each on 16 vCPUs (AMD EPYC).", "r²SCAN+rVV10 relaxation of a slab in our DFT code (248 atoms): 748 s on 60 vCPUs (AMD EPYC).", "r²SCAN+rVV10 single point of a slab in our DFT code (248 atoms): 488 s on 60 vCPUs (AMD EPYC).", "r²SCAN+rVV10 relaxation of a slab in our DFT code, 2 runs (108 to 140 atoms): 183 to 231 s each on 16 vCPUs (AMD EPYC).", "r²SCAN+rVV10 single point of a slab in our DFT code, 2 runs (108 to 140 atoms): 216 to 389 s each on 16 vCPUs (Intel Xeon).", "r²SCAN+rVV10 relaxation of a slab in our DFT code, with no result as it stopped with an error, 2 runs: 288 to 335 s each on 16 vCPUs (Intel Xeon)."]}